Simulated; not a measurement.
{"formula": "Hf3Se4", "space_group": "P6_3/m", "property": "orbital make-up of the electronic states", "method": {"name": "r²SCAN, with Löwdin's projections of the states", "program": "our DFT code", "known_error": "In our tests on 61 crystals, our DFT code and VASP agreed within 0.05 eV on a centre and 1 point on a share nine times in ten, but another choice of orbitals often changes a share by 10 to 60% of itself, and typically moves a centre by 0.1 eV, or by 0.3 for an early metal's d and 0.7 for a metal's p."}, "notes": ["Our DFT code projects the states on free atoms' orbitals, made orthogonal by Löwdin's method, and our own script averages over energy, so counts and shares are approximate.", "A shell's centre is the mean energy of the middle 80% of its filled states, over all its element's atoms, and its marks are the means around their 10% and 90% points. Its count includes its share of the bonds, so a formally empty shell has one too.", "Energies are from the Fermi level, and states are counted down to −17 eV. A shell may have gaps between its marks, so its centre is a mean and needn't be a level. Weight in a distant band can pull a mark far out, and the centre too.", "Densities of states are of both spins, and are converged to about 5%, except beside narrow peaks and in dips. Those at the Fermi level are averaged over about 0.1 eV, so beside a steep edge they take in its tail.", "The rest of the states lies in shells that aren't named, such as most elements' outer s, or in no orbital, as between the atoms. Most metals' empty p shells aren't projected on, so their neighbours' counts and shares take in part of that weight.", "These states are calculated without spin–orbit coupling, which would split Hf 5d and Se 4p."], "caution": "The crystal's structure or ground state is in some doubt; see the notes after the results.", "values": {"filled_shells": {"Hf 5d": {"electrons_per_atom": 3.1, "centre_eV": null, "lower_mark_eV": null, "upper_mark_eV": -0.5}, "Se 4p": {"electrons_per_atom": 4.4, "centre_eV": -4.54, "lower_mark_eV": -6.6, "upper_mark_eV": -3.1}}, "states_at_the_fermi_level_per_eV_per_atom": 0.2, "mean_states_per_eV_per_atom_in_ranges_from_the_fermi_level": {"−1.5 to 0 eV": 0.37, "−0.3 to 0 eV": 0.24, "0 to 0.3 eV": 0.31, "0 to 1.5 eV": 0.43}, "shares_at_the_fermi_level_percent": {"Hf 5d": 83, "Se 4p": 12, "the rest": 5}, "states_at_the_fermi_level_per_eV_per_atom_of_its_element": {"Hf 5d": 0.38, "Se 4p": 0.042}}, "structure": {"cell": {"a": 10.305, "c": 3.704}, "sites": [["Hf", "6h", 0.4882, 0.1289, 0.25], ["Se", "2c", "1/3", "2/3", 0.25], ["Se", "6h", 0.3494, 0.2978, 0.25]], "relaxed_in": "r²SCAN", "starting_structure": "a guess, made by putting other elements into another crystal's structure, and relaxing or resizing it with learned potentials"}, "ground_state": {"method": "r²SCAN", "program": "our DFT code", "energy_above_hull_meV_per_atom": 43, "magnetic_order": "none"}, "notes_on_the_results": {"notes": ["Part of Hf 5d lies far down, among the s bands, which pull its lower mark down to −10.3 eV, and can pull its centre too, which comes out at −3.41 eV, so neither is given as a value.", "Within 1.5 eV of the Fermi level the density of states, per eV and atom and averaged over about 0.1 eV, is highest (0.82) at −0.80 eV. It stays above half of that from −0.93 to −0.33 eV. Within 1.5 eV of the Fermi level it is lowest (0.058) at the lower end of that range.", "The remaining notes are on the crystal's structure and ground state.", "Learned potentials relaxed some other structures of this formula and put them higher, and DFT didn't calculate them, so one may still be lower."]}, "run_times": {"this_property": ["Our DFT code, r²SCAN single point with density of states (14 atoms, 160 k-points, 1,152-point k-mesh for the density of states): 41 s on 16 vCPUs (AMD EPYC)."]}}